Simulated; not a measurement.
{"series": "Pairs of a vacancy of B with a defect on a site of B in zinc-blende BAs, at the charge 0", "what_changes": "the partner", "about": "These values are gathered from the members' own records, and the series may have further members that aren't given here. A pair of members is compared in the methods that have both. The methods disagree on it if two put it in opposite orders, each by more than any stated margin, and it's otherwise too close to tell if one is within that margin. Signs are counted likewise. A percentage is null where the mean size is within the margin. Agreement between methods doesn't show that they're right.", "quantities": [{"quantity": "the relaxation volume, in Å³", "methods_and_checks": ["Plane-wave PAW DFT, from supercells' stresses, with each method on its own lattice. Against measurements, and as a share of their mean size, HSE06 missed the volumes of 12 dopants in Si, Ge, GaAs and diamond by 20% on average, the pressure shifts of 16 levels in Si, Ge, GaAs and InP by 19%, and the traceless dipoles of 6 defects in Si and diamond by 26%, with every clear sign right. Most of those levels' shifts are largely the band's own. No other host was checked, and so no oxide or nitride."], "members": [{"member": "As on a site of B", "HSE06": 12.7, "DD-r²SCAN": 13.1, "r²SCAN": 13.4}, {"member": "Be on a site of B", "HSE06": 3.1, "DD-r²SCAN": 3.8}, {"member": "Si on a site of B", "HSE06": 11.2, "DD-r²SCAN": 11.5, "r²SCAN": 11.6}], "agreement": {"margin": 0.7, "all methods": {"on_each_member's_sign": {"agree": 3, "disagree": 0}, "on_each_pair's_order": {"agree": 3, "disagree": 0}}, "DD-r²SCAN against HSE06": {"on_each_member's_sign": {"agree": 3, "disagree": 0}, "on_each_pair's_order": {"agree": 3, "disagree": 0}, "mean_difference": 0.467, "mean_absolute_difference_as_percent_of_the_mean_size": 5.2, "mean_absolute_difference_in_changes_between_members_as_percent_of_their_mean_size": 4.2}, "r²SCAN against HSE06": {"on_each_member's_sign": {"agree": 2, "disagree": 0}, "on_each_pair's_order": {"agree": 1, "disagree": 0}, "mean_difference": 0.55, "mean_absolute_difference_as_percent_of_the_mean_size": 4.6, "mean_absolute_difference_in_changes_between_members_as_percent_of_their_mean_size": 20.0}}}]}